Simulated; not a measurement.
{"series": "Adsorption of ammonia and the methylamines on Si(111), with one H on each top Si atom, beyond DFT", "what_changes": "the number of methyl groups", "about": "These values are gathered from the members' own records, and the series may have further members that aren't given here. A pair of members is compared in the methods that have both. The methods disagree on it if two put it in opposite orders, each by more than any stated margin, and it's otherwise too close to tell if one is within that margin. Signs are counted likewise. A percentage is null where the mean size is within the margin. Agreement between methods doesn't show that they're right.", "quantities": [{"quantity": "adsorption energy, in eV", "methods_and_checks": ["Plane-wave PAW DFT, with one adsorbate in a periodic slab's cell. A learned potential proposed the poses, r²SCAN+rVV10 relaxed the best, and the other functionals took its lowest structure, which they relaxed again on metals and left as it was elsewhere, so another form may be lower in them. Each value is for the lowest structure found in which the adsorbate stays whole, counted from the clean slab and the free adsorbate, and is negative for binding. A member that reacted in every start, or in effect in its lowest structure, is missing. Reactions weren't searched for and no barrier was calculated, so a member with no remark on a lower product may be only metastable too. Members can also differ in their cell, as each one's coverage shows, and unlike surfaces in their slab's thickness and in how fully they're ended. The methods beyond DFT are single points on r²SCAN+rVV10's structures. The RPA takes the whole slab and PBEsol's orbitals, and rSE adds renormalised single excitations. A CCSD(T)-corrected value is RPA+rSE's on the slab, or failing that r²SCAN+rVV10's, plus CCSD(T)'s difference from it on a capped cluster."], "members": [{"member": "NH3", "note": "0.9 per nm²; no bond to the surface; in r²SCAN+rVV10 its class is unchecked against measurements; in CCSD(T) its class is unchecked against measurements", "CCSD(T)-corrected": -0.12, "RPA+rSE": -0.14, "RPA": -0.06, "r²SCAN+rVV10": -0.13, "rev-vdW-DF2": -0.12, "RPBE-D3": -0.1, "HSE06-D3": -0.13, "ωB97M-V": -0.17}, {"member": "MeNH2", "note": "0.9 per nm²; no bond to the surface; in r²SCAN+rVV10 its class is unchecked against measurements; in CCSD(T) its class is unchecked against measurements", "CCSD(T)-corrected": -0.21, "RPA+rSE": -0.23, "RPA": -0.13, "r²SCAN+rVV10": -0.22, "rev-vdW-DF2": -0.21, "RPBE-D3": -0.19, "HSE06-D3": -0.24, "ωB97M-V": -0.27}, {"member": "HNMe2", "note": "0.9 per nm²; no bond to the surface; in r²SCAN+rVV10 its class is unchecked against measurements; in CCSD(T) its class is unchecked against measurements", "CCSD(T)-corrected": -0.27, "RPA+rSE": -0.28, "RPA": -0.19, "r²SCAN+rVV10": -0.27, "rev-vdW-DF2": -0.27, "RPBE-D3": -0.25, "HSE06-D3": -0.31, "ωB97M-V": -0.33}], "agreement": {"margin": 0.05, "all methods": {"on_each_member's_sign": {"agree": 3, "disagree": 0}, "on_each_pair's_order": {"agree": 2, "disagree": 0, "too_close_to_tell": 1}}, "RPA+rSE against CCSD(T)-corrected": {"on_each_member's_sign": {"agree": 3, "disagree": 0}, "on_each_pair's_order": {"agree": 2, "disagree": 0, "too_close_to_tell": 1}, "mean_difference": -0.0167, "mean_absolute_difference_as_percent_of_the_mean_size": 8.3, "mean_absolute_difference_in_changes_between_members_as_percent_of_their_mean_size": 6.7}, "RPA against CCSD(T)-corrected": {"on_each_member's_sign": {"agree": 3, "disagree": 0}, "on_each_pair's_order": {"agree": 3, "disagree": 0}, "mean_difference": 0.0733, "mean_absolute_difference_as_percent_of_the_mean_size": 36.7, "mean_absolute_difference_in_changes_between_members_as_percent_of_their_mean_size": 13.3}, "r²SCAN+rVV10 against CCSD(T)-corrected": {"on_each_member's_sign": {"agree": 3, "disagree": 0}, "on_each_pair's_order": {"agree": 2, "disagree": 0, "too_close_to_tell": 1}, "mean_difference": -0.00667, "mean_absolute_difference_as_percent_of_the_mean_size": 3.3, "mean_absolute_difference_in_changes_between_members_as_percent_of_their_mean_size": 6.7}, "rev-vdW-DF2 against CCSD(T)-corrected": {"on_each_member's_sign": {"agree": 3, "disagree": 0}, "on_each_pair's_order": {"agree": 3, "disagree": 0}, "mean_difference": 0.0, "mean_absolute_difference_as_percent_of_the_mean_size": 0.0, "mean_absolute_difference_in_changes_between_members_as_percent_of_their_mean_size": 0.0}, "RPBE-D3 against CCSD(T)-corrected": {"on_each_member's_sign": {"agree": 3, "disagree": 0}, "on_each_pair's_order": {"agree": 3, "disagree": 0}, "mean_difference": 0.02, "mean_absolute_difference_as_percent_of_the_mean_size": 10.0, "mean_absolute_difference_in_changes_between_members_as_percent_of_their_mean_size": 0.0}, "HSE06-D3 against CCSD(T)-corrected": {"on_each_member's_sign": {"agree": 3, "disagree": 0}, "on_each_pair's_order": {"agree": 3, "disagree": 0}, "mean_difference": -0.0267, "mean_absolute_difference_as_percent_of_the_mean_size": 13.3, "mean_absolute_difference_in_changes_between_members_as_percent_of_their_mean_size": 20.0}, "ωB97M-V against CCSD(T)-corrected": {"on_each_member's_sign": {"agree": 3, "disagree": 0}, "on_each_pair's_order": {"agree": 3, "disagree": 0}, "mean_difference": -0.0567, "mean_absolute_difference_as_percent_of_the_mean_size": 28.3, "mean_absolute_difference_in_changes_between_members_as_percent_of_their_mean_size": 6.7}}}]}